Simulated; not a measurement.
{"property": "segregation of a dopant, solute or vacancy to a planar fault", "host": "GaAs", "host_structure": "zinc-blende", "fault": "extrinsic stacking fault on (1 1 1)", "guest": "S on a site of As, at a charge of +1", "series": ["Guests on sites of As at the extrinsic stacking fault on (1 1 1) in zinc-blende GaAs"], "definition": "A segregation energy is that of the cell with the guest at a site, less that with it at the reference, 11.1 Å from the fault's middle. A negative one means that the fault binds the guest. The cell has a uniform background of opposite charge, and no free carriers. The record is for this charge alone, which needn't be the stable one. The fault is polar: in r²SCAN an electron's potential energy steps by +0.003 eV across it, as the height rises towards the cation face. So a positive guest lies 0.003 eV higher anywhere below the fault, until free carriers screen the step. Its energies are shifted to count from the crystal on the other side, with the repeated cell's own field taken out. Every method takes r²SCAN's step, so they agree more than they otherwise would. ", "method": "r²SCAN in VASP 6.6.1, with plane waves and PAW, in a fixed periodic cell of 168 sites, in which the faults lie 23 Å apart and the guest 13.9 Å from its images. The learned potential PET-MAD, which knows no charge, relaxed 24 starts, with the guest or its neighbours pushed off each site. r²SCAN relaxed every atom, from each ideal site, shaken and without symmetry. It took the PAW files As, Ga and S, and our own optimiser moved the atoms. Any Bader charges are critic2's, on VASP's grid, and any moments are within the PAW spheres. The plane waves had a cutoff of 350 eV, with Gaussian smearing of 0.01 eV, and energies are taken to zero width. The k-mesh was 2×2×1, shifted off Γ. Each final structure was run with and without spin, unless it had closed shells and a gap of over 0.4 eV, and the lower state kept. HSE06 and PBEsol repeated the main sites as single points on r²SCAN's structures, at 350 and 350 eV. The structures were scaled by 1.002 for PBEsol, which brings the pure host to that functional's own volume. HSE06 began from r²SCAN's spin, at the one k-point (¼, ¼, ¼) and with a coarser grid for the orbitals, and its energies add r²SCAN's change from those to its own mesh and grid. There is no spin–orbit coupling, and no vibration or temperature. Neighbours are listed out to 3.00 Å, or to 1.22 times the nearest one's distance if that is more. The clean fault's and the perfect crystal's values are from smaller cells, with their own meshes and cutoffs. VASP's warning BRMIX is harmless where it comes from starting a charged cell with neutral atoms' densities.", "known_errors": "No segregation energy has been checked against a measurement. Wider or longer cells moved ten guests' energies by 0.003 eV (3%) on average, and at most by 0.019. A search with about three times the starts, and harder shakes, changed one of 32 cases drawn at random by over 0.01 eV: an interstitial H, by 0.08. None of those guests had a lone pair. Any checks and tests that are quoted were made in another program, our DFT code, on like cells. On 33 cases in semiconductors, the two programs' segregation energies differed on average by 0.005 eV (2%) in r²SCAN and 0.004 (2%) in HSE06, and at most by 0.04 of 1.5 eV.", "segregation_energy_on_the_site_nearest_the_fault's_middle_eV": {"r2SCAN": -0.001, "HSE06": -0.001, "PBEsol": -0.001}, "agreement": "Every method is within 0.01 of zero.", "lowest_site_near_the_fault": {"height_ang": -2.05, "segregation_energy_eV": {"r2SCAN": -0.019, "HSE06": -0.018, "PBEsol": -0.021}}, "sites": [{"height_ang": 1.23, "segregation_energy_eV": {"r2SCAN": -0.001, "HSE06": -0.001, "PBEsol": -0.001}, "r2SCAN": {"without_the_guest": {"stacking": "cubic", "neighbours_ang": "4 Ga at 2.457"}, "neighbours_ang": "2 Ga at 2.488, 2 Ga at 2.491", "move_off_the_site_ang": 0.0, "bader_charge_e": -0.9, "gap_on_a_mesh_that_misses_the_band_edges_eV": 1.66}}, {"height_ang": -2.05, "segregation_energy_eV": {"r2SCAN": -0.019, "HSE06": -0.018, "PBEsol": -0.021}, "r2SCAN": {"without_the_guest": {"stacking": "hexagonal", "neighbours_ang": "3 Ga at 2.457, 1 Ga at 2.469"}, "neighbours_ang": "3 Ga at 2.489, 1 Ga at 2.506", "move_off_the_site_ang": 0.01, "bader_charge_e": -0.9, "gap_on_a_mesh_that_misses_the_band_edges_eV": 1.63}}, {"height_ang": 4.52, "segregation_energy_eV": {"r2SCAN": -0.019, "HSE06": -0.018, "PBEsol": -0.021}, "r2SCAN": {"without_the_guest": {"stacking": "hexagonal", "neighbours_ang": "3 Ga at 2.457, 1 Ga at 2.470"}, "neighbours_ang": "3 Ga at 2.489, 1 Ga at 2.505", "move_off_the_site_ang": 0.01, "bader_charge_e": -0.9, "gap_on_a_mesh_that_misses_the_band_edges_eV": 1.6}}, {"height_ang": -5.34, "segregation_energy_eV": {"r2SCAN": -0.002}, "r2SCAN": {"without_the_guest": {"stacking": "cubic", "neighbours_ang": "4 Ga at 2.458"}, "neighbours_ang": "4 Ga at 2.490", "move_off_the_site_ang": 0.01, "bader_charge_e": -0.9, "gap_on_a_mesh_that_misses_the_band_edges_eV": 1.59}}, {"height_ang": -8.62, "segregation_energy_eV": {"r2SCAN": 0.003}, "r2SCAN": {"without_the_guest": {"stacking": "cubic", "neighbours_ang": "4 Ga at 2.456"}, "neighbours_ang": "4 Ga at 2.489", "move_off_the_site_ang": 0.0, "bader_charge_e": -0.9, "gap_on_a_mesh_that_misses_the_band_edges_eV": 1.58}}, {"height_ang": 11.07, "role": "the reference", "stands_at_eV": 0.0, "r2SCAN": {"without_the_guest": {"stacking": "cubic", "neighbours_ang": "4 Ga at 2.456"}, "neighbours_ang": "4 Ga at 2.490", "move_off_the_site_ang": 0.0, "bader_charge_e": -0.9, "gap_on_a_mesh_that_misses_the_band_edges_eV": 1.58}}], "clean_fault_r2SCAN": {"energy_mJ_per_m2": 49.5, "expansion_along_the_normal_ang": 0.04, "volume_for_each_site_ang3": 22.85}, "perfect_crystal_r2SCAN": {"space_group": "F-43m (216)", "unstrained_cell_to_which_the_indices_refer": {"a_ang": 5.672, "b_ang": 5.672, "c_ang": 5.672, "alpha": 90.0, "beta": 90.0, "gamma": 90.0}, "bulk_modulus_at_fixed_shape_and_sites_GPa": 74, "unstrained_gap_on_its_own_denser_mesh_eV": 0.98}, "structures_r2SCAN": {"about": "The atoms are those nearest the guest, in Å from it, with z along the fault's normal.", "cell_ang": [[12.032, -6.947, 0.0], [0.0, 13.893, 0.0], [0.0, 0.0, 22.962]], "at_a_height_of_1.23_ang": ["S 0.000 0.000 0.000", "Ga -0.001 0.001 -2.486", "Ga 2.031 1.173 0.836", "Ga -2.032 1.173 0.837", "Ga 0.000 -2.346 0.837", "As 2.009 -1.159 -3.254", "As -2.010 -1.159 -3.254", "As 2.011 -3.455 -0.011", "As -0.001 2.322 -3.254", "As 1.987 3.470 -0.011", "As 3.998 -0.014 -0.011", "As -2.011 -3.455 -0.011", "As -3.998 -0.013 -0.011", "As -1.987 3.469 -0.011", "As -0.001 -2.300 3.291", "As 1.991 1.151 3.291", "As -1.993 1.151 3.291", "Ga -0.001 0.001 4.136"], "at_the_reference": ["S 0.000 0.000 0.000", "Ga 2.030 -1.172 0.830", "Ga -0.001 -0.001 -2.489", "Ga -2.034 -1.174 0.831", "Ga -0.001 2.348 0.831", "As 1.985 -1.145 3.272", "As 3.996 0.014 -0.012", "As -1.988 -1.146 3.273", "As 1.986 -3.469 -0.012", "As 2.007 1.160 -3.257", "As -0.002 2.295 3.273", "As 2.009 3.457 -0.013", "As -0.002 -2.321 -3.256", "As -1.989 -3.469 -0.012", "As -2.011 1.160 -3.256", "As -3.999 0.014 -0.011", "As -2.013 3.456 -0.012"]}, "run_times": ["r²SCAN relaxation of the perfect crystal, in VASP (2 atoms): 119 s on 16 vCPUs (AMD EPYC).", "r²SCAN relaxation of a fault, with single points of it and of the perfect crystal, in VASP, 2 runs (14 to 32 atoms): 444 to 1,032 s each on 32 vCPUs (AMD EPYC).", "a search of a guest's sites and forms on the learned potential PET-MAD (168 atoms): 91 s on 16 vCPUs (AMD EPYC).", "r²SCAN runs of the wide cell without a guest, in VASP, 2 runs (168 atoms): 333 to 2,397 s each on 32 vCPUs (AMD EPYC).", "r²SCAN relaxation and single point of a guest at one site, in VASP, 6 runs (168 atoms): 1,029 to 1,724 s each on 32 vCPUs (AMD EPYC, Intel Xeon).", "HSE06 single points on r²SCAN's structures, in VASP, 4 runs (168 atoms): 1,472 to 2,546 s each on 32 vCPUs (AMD EPYC).", "PBEsol search for the perfect crystal's volume, in VASP (2 atoms): 22 s on 16 vCPUs (Intel Xeon).", "PBEsol single points on r²SCAN's structures, in VASP, 4 runs (168 atoms): 191 to 298 s each on 32 vCPUs (AMD EPYC)."]}